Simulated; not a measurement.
{"series": "O replaced by 2 X (5.0 per nm², or 3/2 for each (1×1) cell of the unreconstructed face (a tetragonal cell, with twice the cubic one's area)), on bare tetragonal SrTiO₃(001), TiO₂-ended", "what_changes": "the halogen X", "about": "These values are gathered from the members' own records, and the series may have further members that aren't given here. A pair of members is compared in the methods that have both. The methods disagree on it if two put it in opposite orders, each by more than any stated margin, and it's otherwise too close to tell if one is within that margin. Signs are counted likewise. A percentage is null where the mean size is within the margin. Agreement between methods doesn't show that they're right.", "quantities": [{"quantity": "the mean energy of O(surface) + 2 HX(g) → 2 X(surface) + H₂O(g), in eV", "methods_and_checks": ["r²SCAN+rVV10, on the lowest structures that a search on learned potentials and DFT's relaxations found. A mean or a change counts from the starting surface. RPBE, rev-vdW-DF2 and HSE06 are single points on the r²SCAN+rVV10 structures and lattice, and of those only rev-vdW-DF2 has dispersion. The cell keeps the untreated lattice, so a modified layer can be strained. Energies have no zero-point, thermal or spin–orbit terms, and none is a barrier. These values haven't been checked against measurements."], "members": [{"member": "F", "note": "Back bonds broken in the cell, besides those of the atoms that were exchanged: 4. Added atoms that lie beneath a neighbour: 5. Atoms other than H, N, O, S and halogens that lie over 1.2 Å from the starting places that they best match: 1 Sr (up to 3.5 Å; 1 lifted by over 1.5 Å, and at most 3.5). Its own record lists a doubt.", "r²SCAN+rVV10": -2.44, "RPBE": -2.01, "rev-vdW-DF2": -2.17, "HSE06": -2.29}, {"member": "Cl", "note": "Back bonds broken in the cell, besides those of the atoms that were exchanged: 7. Added atoms that lie beneath a neighbour: 3. Atoms other than H, N, O, S and halogens that lie over 1.2 Å from the starting places that they best match: 2 Sr (up to 4.2 Å; 2 lifted by over 1.5 Å, and at most 4.2) and 2 Ti (up to 3.1 Å; 2 lifted by over 1.5 Å, and at most 1.5). New bonds among the surface's own atoms: 2 Ti–O.", "r²SCAN+rVV10": -1.55, "RPBE": -1.06, "rev-vdW-DF2": -1.38, "HSE06": -1.42}, {"member": "Br", "note": "Back bonds broken in the cell, besides those of the atoms that were exchanged: 8. Added atoms that lie beneath a neighbour: 3. Atoms other than H, N, O, S and halogens that lie over 1.2 Å from the starting places that they best match: 2 Sr (up to 4.4 Å; 2 lifted by over 1.5 Å, and at most 4.3) and 2 Ti (up to 3.3 Å; 2 lifted by over 1.5 Å, and at most 1.7). New bonds among the surface's own atoms: 2 Ti–O.", "r²SCAN+rVV10": -1.48, "RPBE": -0.84, "rev-vdW-DF2": -1.28, "HSE06": -1.27}], "agreement": {"margin": 0.03, "all methods": {"on_each_member's_sign": {"agree": 3, "disagree": 0}, "on_each_pair's_order": {"agree": 3, "disagree": 0}}, "RPBE against r²SCAN+rVV10": {"on_each_member's_sign": {"agree": 3, "disagree": 0}, "on_each_pair's_order": {"agree": 3, "disagree": 0}, "mean_difference": 0.52, "mean_absolute_difference_as_percent_of_the_mean_size": 28.5, "mean_absolute_difference_in_changes_between_members_as_percent_of_their_mean_size": 21.9}, "rev-vdW-DF2 against r²SCAN+rVV10": {"on_each_member's_sign": {"agree": 3, "disagree": 0}, "on_each_pair's_order": {"agree": 3, "disagree": 0}, "mean_difference": 0.213, "mean_absolute_difference_as_percent_of_the_mean_size": 11.7, "mean_absolute_difference_in_changes_between_members_as_percent_of_their_mean_size": 10.4}, "HSE06 against r²SCAN+rVV10": {"on_each_member's_sign": {"agree": 3, "disagree": 0}, "on_each_pair's_order": {"agree": 3, "disagree": 0}, "mean_difference": 0.163, "mean_absolute_difference_as_percent_of_the_mean_size": 9.0, "mean_absolute_difference_in_changes_between_members_as_percent_of_their_mean_size": 8.3}}}, {"quantity": "the rise of the vacuum level over the slab's inside, in eV", "methods_and_checks": ["r²SCAN+rVV10, on the lowest structures that a search on learned potentials and DFT's relaxations found. A mean or a change counts from the starting surface. RPBE, rev-vdW-DF2 and HSE06 are single points on the r²SCAN+rVV10 structures and lattice, and of those only rev-vdW-DF2 has dispersion. The cell keeps the untreated lattice, so a modified layer can be strained. Energies have no zero-point, thermal or spin–orbit terms, and none is a barrier. These values haven't been checked against measurements. A rebuilt layer's shift of levels depends on the structure that its search ended in, which all the methods share. In 76 such layers a second search moved it by a mean 22% (0.24 eV) in r²SCAN+rVV10, and by up to 2 eV, with a change of sign. It moved 78 plain overlayers' shifts by a mean 4%, and seven of those by 0.05 to 0.5 eV."], "members": [{"member": "F", "note": "Its own record lists a doubt.", "r²SCAN+rVV10": 0.68, "RPBE": 0.67, "rev-vdW-DF2": 0.59, "HSE06": 0.8}, {"member": "Cl", "r²SCAN+rVV10": 0.88, "RPBE": 0.96, "rev-vdW-DF2": 0.79, "HSE06": 0.92}, {"member": "Br", "r²SCAN+rVV10": 1.05, "RPBE": 1.06, "rev-vdW-DF2": 0.88, "HSE06": 1.11}], "agreement": {"margin": 0.03, "all methods": {"on_each_member's_sign": {"agree": 3, "disagree": 0}, "on_each_pair's_order": {"agree": 3, "disagree": 0}}, "RPBE against r²SCAN+rVV10": {"on_each_member's_sign": {"agree": 3, "disagree": 0}, "on_each_pair's_order": {"agree": 3, "disagree": 0}, "mean_difference": 0.0267, "mean_absolute_difference_as_percent_of_the_mean_size": 3.8, "mean_absolute_difference_in_changes_between_members_as_percent_of_their_mean_size": 24.3}, "rev-vdW-DF2 against r²SCAN+rVV10": {"on_each_member's_sign": {"agree": 3, "disagree": 0}, "on_each_pair's_order": {"agree": 3, "disagree": 0}, "mean_difference": -0.117, "mean_absolute_difference_as_percent_of_the_mean_size": 13.4, "mean_absolute_difference_in_changes_between_members_as_percent_of_their_mean_size": 21.6}, "HSE06 against r²SCAN+rVV10": {"on_each_member's_sign": {"agree": 3, "disagree": 0}, "on_each_pair's_order": {"agree": 3, "disagree": 0}, "mean_difference": 0.0733, "mean_absolute_difference_as_percent_of_the_mean_size": 8.4, "mean_absolute_difference_in_changes_between_members_as_percent_of_their_mean_size": 21.6}}}, {"quantity": "the energy to take off SrX₂(g), in eV", "methods_and_checks": ["r²SCAN+rVV10. Each value is one local removal from the lowest structure that a search found, with ligands from within 5 Å. What stays behind was only relaxed, so a value is an upper bound, and can jump by several eV between members with the atom that was within reach and how well its hole heals. All the methods share those structures, so their agreement doesn't make such a jump a trend in etching. None has been checked against a measurement. RPBE, rev-vdW-DF2 and HSE06 are single points on the r²SCAN+rVV10 structures and lattice, and of those only rev-vdW-DF2 has dispersion. The cell keeps the untreated lattice, so a modified layer can be strained. Energies have no zero-point, thermal or spin–orbit terms, and none is a barrier."], "members": [{"member": "F", "note": "Bonds cut: 6 Sr–F and 2 Ti–F. It had 2 of its 2 ligands already. Its own record lists a doubt.", "r²SCAN+rVV10": 6.19, "RPBE": 3.97, "rev-vdW-DF2": 5.43, "HSE06": 5.38}, {"member": "Cl", "note": "Bonds cut: 2 Sr–O, 3 Sr–Cl and 2 Ti–Cl. It had 2 of its 2 ligands already.", "r²SCAN+rVV10": 5.42, "RPBE": 3.12, "rev-vdW-DF2": 4.95, "HSE06": 4.37}, {"member": "Br", "note": "Bonds cut: 2 Sr–O, 3 Sr–Br and 2 Ti–Br. It had 2 of its 2 ligands already.", "r²SCAN+rVV10": 2.78, "RPBE": 0.3, "rev-vdW-DF2": 2.43, "HSE06": 1.54}], "agreement": {"margin": 0.03, "all methods": {"on_each_member's_sign": {"agree": 3, "disagree": 0}, "on_each_pair's_order": {"agree": 3, "disagree": 0}}, "RPBE against r²SCAN+rVV10": {"on_each_member's_sign": {"agree": 3, "disagree": 0}, "on_each_pair's_order": {"agree": 3, "disagree": 0}, "mean_difference": -2.33, "mean_absolute_difference_as_percent_of_the_mean_size": 48.6, "mean_absolute_difference_in_changes_between_members_as_percent_of_their_mean_size": 7.6}, "rev-vdW-DF2 against r²SCAN+rVV10": {"on_each_member's_sign": {"agree": 3, "disagree": 0}, "on_each_pair's_order": {"agree": 3, "disagree": 0}, "mean_difference": -0.527, "mean_absolute_difference_as_percent_of_the_mean_size": 11.0, "mean_absolute_difference_in_changes_between_members_as_percent_of_their_mean_size": 12.0}, "HSE06 against r²SCAN+rVV10": {"on_each_member's_sign": {"agree": 3, "disagree": 0}, "on_each_pair's_order": {"agree": 3, "disagree": 0}, "mean_difference": -1.03, "mean_absolute_difference_as_percent_of_the_mean_size": 21.5, "mean_absolute_difference_in_changes_between_members_as_percent_of_their_mean_size": 12.6}}}, {"quantity": "the energy to take off TiX₄(g), in eV", "methods_and_checks": ["r²SCAN+rVV10. Each value is one local removal from the lowest structure that a search found, with ligands from within 5 Å. What stays behind was only relaxed, so a value is an upper bound, and can jump by several eV between members with the atom that was within reach and how well its hole heals. All the methods share those structures, so their agreement doesn't make such a jump a trend in etching. None has been checked against a measurement. RPBE, rev-vdW-DF2 and HSE06 are single points on the r²SCAN+rVV10 structures and lattice, and of those only rev-vdW-DF2 has dispersion. The cell keeps the untreated lattice, so a modified layer can be strained. Energies have no zero-point, thermal or spin–orbit terms, and none is a barrier."], "members": [{"member": "F", "note": "Bonds cut: 3 Ti–O, 5 Sr–F and 3 Ti–F. It had 3 of its 4 ligands, and took 1 from other atoms. Its own record lists a doubt.", "r²SCAN+rVV10": 6.52, "RPBE": 3.45, "rev-vdW-DF2": 5.58, "HSE06": 5.13}, {"member": "Cl", "note": "Bonds cut: 5 Ti–O, 2 Sr–Cl and 6 Ti–Cl. It had 1 of its 4 ligands, and took 3 from other atoms.", "r²SCAN+rVV10": 3.4, "RPBE": 0.21, "rev-vdW-DF2": 2.81, "HSE06": 1.87}, {"member": "Br", "note": "Bonds cut: 5 Ti–O, 2 Sr–Br and 6 Ti–Br. It had 1 of its 4 ligands, and took 3 from other atoms.", "r²SCAN+rVV10": 2.76, "RPBE": -0.56, "rev-vdW-DF2": 2.25, "HSE06": 1.14}], "agreement": {"margin": 0.03, "all methods": {"on_each_member's_sign": {"agree": 2, "disagree": 1}, "on_each_pair's_order": {"agree": 3, "disagree": 0}}, "RPBE against r²SCAN+rVV10": {"on_each_member's_sign": {"agree": 2, "disagree": 1}, "on_each_pair's_order": {"agree": 3, "disagree": 0}, "mean_difference": -3.19, "mean_absolute_difference_as_percent_of_the_mean_size": 75.6, "mean_absolute_difference_in_changes_between_members_as_percent_of_their_mean_size": 6.6}, "rev-vdW-DF2 against r²SCAN+rVV10": {"on_each_member's_sign": {"agree": 3, "disagree": 0}, "on_each_pair's_order": {"agree": 3, "disagree": 0}, "mean_difference": -0.68, "mean_absolute_difference_as_percent_of_the_mean_size": 16.1, "mean_absolute_difference_in_changes_between_members_as_percent_of_their_mean_size": 11.4}, "HSE06 against r²SCAN+rVV10": {"on_each_member's_sign": {"agree": 3, "disagree": 0}, "on_each_pair's_order": {"agree": 3, "disagree": 0}, "mean_difference": -1.51, "mean_absolute_difference_as_percent_of_the_mean_size": 35.8, "mean_absolute_difference_in_changes_between_members_as_percent_of_their_mean_size": 6.1}}}]}